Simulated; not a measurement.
{"series": "Diffusion of Ag in place of Al, with one Al vacancy, along grain boundaries of CoAl (CsCl type)", "what_changes": "the boundary", "about": "These values are gathered from the members' own records, and the series may have further members that aren't given here. A pair of members is compared in the methods that have both. The methods disagree on it if two put it in opposite orders, each by more than any stated margin, and it's otherwise too close to tell if one is within that margin. Signs are counted likewise. A percentage is null where the mean size is within the margin. Agreement between methods doesn't show that they're right.", "quantities": [{"quantity": "migration barrier in the easiest direction, in eV", "methods_and_checks": ["Each migration barrier counts from the lowest state in its own cell, so a boundary that binds the mover can have a higher one than the crystal and still carry more. A migration barrier leaves out the cost of forming the defect. Antisites weren't sought beside a guest, while one of the host's own defects stands for any small group that was found with that atom less or more. Too few measurements could be compared to pass or fail our migration barriers in conducting compounds. The mean error of r²SCAN was 1.56 eV for 3 loosely measured activation energies of guests in films of TiN (205% of their size, with all of ours too high). Such measurements disagree widely, and a film may have open gaps between its grains."], "members": [{"member": "Σ3 (112)[1-10] symmetric tilt boundary"}, {"member": "Σ5 (310)[001] symmetric tilt boundary"}]}, {"quantity": "segregation energy of the lowest state, in eV (negative where it's bound)"}, {"quantity": "migration barrier in the easiest direction less the perfect crystal's, in eV"}, {"quantity": "activation energy of that mover's dilute flux in the easiest direction less the perfect crystal's, in eV (with the segregation energy counted)", "methods_and_checks": ["Each migration barrier counts from the lowest state in its own cell, so a boundary that binds the mover can have a higher one than the crystal and still carry more. A migration barrier leaves out the cost of forming the defect. Antisites weren't sought beside a guest, while one of the host's own defects stands for any small group that was found with that atom less or more. Too few measurements could be compared to pass or fail our migration barriers in conducting compounds. The mean error of r²SCAN was 1.56 eV for 3 loosely measured activation energies of guests in films of TiN (205% of their size, with all of ours too high). Such measurements disagree widely, and a film may have open gaps between its grains."], "members": [{"member": "Σ3 (112)[1-10] symmetric tilt boundary"}, {"member": "Σ5 (310)[001] symmetric tilt boundary"}]}]}